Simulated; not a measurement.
{"material": "Fm-3m LaSe(100) on Pm-3m TlCl(100)", "family": "metals on semiconductors and insulators", "design": {"substrate": "TlCl", "film": "LaSe", "fit": 1}, "method": "One abrupt interface between two stoichiometric slabs in vacuum, at 0 K, with the film strained to the substrate. Indices are on the axes of each space group's standard setting. Each crystal was relaxed beforehand in r²SCAN+rVV10 in VASP. The learned potential PET-MAD ranked its faces and endings, and with D3 chose the arrangement, and but for magnetic metals and some other magnets set the film's thinning and inner displacements and each slab's far face, which DFT holds as they are. r²SCAN+rVV10 in our DFT code (PAW, 480 eV, dipole correction) relaxed up to 6 Å on each side of the interface, and the same atoms of each slab alone, for up to three pairs of endings. The values are those of the pair with the highest work of separation less the cost of its two cuts, which is the potential's less what the bare slabs gain in DFT. Band edges are those of the unstrained bulk crystals in HSE06, plus any spin–orbit shift, lined up by the atoms' potentials in each slab's middle, and followed to the interface along any field there. The spin–orbit shifts of TlCl are HSE06's own, on that build. They're how far the whole zone's edges move, against the mean potential, when the coupling is turned on.", "check_against_measurements": {"summary": "The barriers were compared with published measurements on 249 pairs, whatever face was measured and with a pair's two barriers related by its measured gap, and were 0.45 eV off for electrons and 0.53 for holes (root mean square), with the largest misses on wide gaps. Their differences between two substrates under one metal beat predicting none, though for electrons only narrowly without the gaps of over 5 eV, but those between two metals on one substrate didn't: they were 0.44 eV off against 0.38, though 70% of those measured at 0.2 eV or more had the right sign. The works were compared with those of 62 pairs, mostly from liquid drops on ceramics or glass and then raised by 28% (the median by which the solid metals' calculated surface energies exceed their liquids' measured surface tensions), and were 0.76 J/m² too high on average, most of all on nitrides, SiC and diamond, and their differences were worse than predicting none (1.04 against 0.54 J/m²). The dipole is unchecked. Where two metals' barriers were calculated to differ by 0.65 eV or more, the measured difference was typically a third of that, so a ranking of metals is the calculation's, and may not hold in real contacts. The 25 electron barriers that were calculated at 0.6 eV or less, with 1.5 eV or more for holes, were 0.5 eV too low on average. About a fifth of the library was added after this comparison: most of its magnets, ordered alloys and semimetals, every crystal of over 24 atoms, and those with Pr, Nd or a noble gas. Eleven electron barriers with those metals, seven of them Cr's, were then 0.77 eV off, or 0.43 without Cr on BN, which was 2.2 eV too low. Three more were stopped unfinished.", "properties": {"electron barrier": {"bar": "missed, with an error in a change of substrate of 0.63 eV, against a bar of 0.40 and 1.31 for predicting no change", "least_change_taken_as_resolved": "0.65 eV"}, "hole barrier": {"bar": "missed, with an error in a change of substrate of 0.80 eV, against a bar of 0.40 and 1.71 for predicting no change", "least_change_taken_as_resolved": "0.8 eV"}}, "failed": {"a barrier's change between two metals on one substrate": "an error of 0.44 eV, against a bar of 0.40 and 0.38 for predicting no change", "work of separation": "an error in a change of 1.04 J/m², against a bar of 0.45 and 0.54 for predicting no change"}}, "known_limit": "Against measurements of liquid metals on crystals with a gap, this method's works of separation did worse than predicting no change. They are those of ideal, clean faces, and can be many times the measured ones, above all on diamond, SiC and nitrides.", "warnings": ["Nothing tests how far the two crystals would react in time, or whether this interface could be grown. Other faces, endings or oxygen contents can give very different values."], "caution": "Some of these results are doubtful; see the notes after them.", "substrate": {"formula": "TlCl", "space_group": "Pm-3m", "lattice_lengths_A": [3.796, 3.796, 3.796], "face": "(100)", "cells_in_the_ending": 2, "outer_planes_before_relaxing": "Tl, Cl₂ at 1.9 Å", "on_the_relaxed_bare_face": "each element's outermost atom lies at a depth of 0.0 Å for Tl and 1.5 Å for Cl", "hse06_gap_eV": 2.22, "r2scan_rvv10_gap_without_spin_orbit_coupling_eV": 2.37, "spin_orbit_coupling_included": true, "bare_ionisation_energy_eV": 5.14, "bare_electron_affinity_eV": 2.92}, "film": {"formula": "LaSe", "space_group": "Fm-3m", "lattice_lengths_A": [6.083, 6.083, 6.083], "face": "(100)", "cells_in_the_ending": 1, "outer_planes_before_relaxing": "LaSe, LaSe at 3.0 Å", "on_the_relaxed_bare_face": "each element's outermost atom lies at a depth of 0.0 Å for Se and 0.3 Å for La", "note": "The lattice lengths are the unstrained crystal's, and the bare levels the strained film's.", "bare_work_function_eV": 2.33}, "fit": "8 cells of LaSe(100) on 10 of TlCl(100), with [010] along [01-3], in 144.1 Å² and 164 atoms; the film is strained by −1.3% and −1.3% in the plane and +0.5% along its normal", "values": {"electron_barrier_eV": null, "hole_barrier_eV": null, "work_of_separation_J_per_m2": 0.68, "shortest_distance_across_A": 2.79, "interface_dipole_eV": null}, "standard_errors": {"electron_barrier_eV": null, "hole_barrier_eV": null, "interface_dipole_eV": null}, "definitions": {"electron_barrier_eV": "The substrate's conduction edge less the Fermi level.", "hole_barrier_eV": "The Fermi level less the substrate's valence edge.", "work_of_separation_J_per_m2": "The energy to part the interface into two relaxed slabs, with the film still strained.", "shortest_distance_across_A": "The shortest distance between an atom of the substrate and one of the film.", "interface_dipole_eV": "How far joining raises the film's levels against the substrate's, from where a common vacuum level puts them.", "standard_errors": "Rough allowances for tied endings, a field in a slab, charge in r²SCAN's bands or a semimetal's gap on the k-mesh. They aren't statistical, and leave out the method's own error."}, "search": ["the learned potential PET-MAD, with D3's dispersion, relaxed 32 placings, and has a work of separation of 0.68 J/m² for this one", "TlCl(100) is made neutral by a partly filled outer plane, and ends, before relaxing and in 2 cells of its face, in Tl, Cl₂ at 1.9 Å", "LaSe ends, before relaxing and in one cell of its face, in LaSe, LaSe at 3.0 Å"], "other_endings": [], "bonding": "shortest distance across 2.79 Å (La–Cl, the film's atom first); contacts within 1.17 times their covalent radii and 0.7 Å of both atoms' shortest: La–Cl 5.6 per nm² at 2.79–2.82 Å", "structure": {"cell_A": [[-3.796, 11.389, 0.0], [-11.389, -3.796, 0.0], [0.0, 0.0, 44.8]], "symbols": "Tl Cl Cl Tl Tl Cl Cl Tl Tl Cl Cl Tl Tl Cl Cl Tl Tl Cl Cl Tl Tl Cl Cl Tl Tl Cl Cl Tl Tl Cl Cl Tl Tl Cl Cl Tl Tl Cl Cl Tl Tl Cl Cl Tl Tl Cl Cl Tl Tl Cl Cl Tl Tl Cl Cl Tl Tl Cl Cl Tl Tl Cl Cl Tl Tl Cl Cl Tl Tl Cl Cl Tl Tl Cl Cl Tl Tl Cl Cl Tl Tl Cl Cl Tl Tl Cl Cl Tl Tl Cl Cl Tl Tl Cl Cl Tl Tl Cl Cl Tl La Se La Se La Se La Se La Se La Se La Se La Se La Se La Se La Se La Se La Se La Se La Se La Se La Se La Se La Se La Se La Se La Se La Se La Se La Se La Se La Se La Se La Se La Se La Se La Se", "substrate_atoms": 100, "positions_from_the_learned_potential_A": [[-7.59, -0.0, 7.21], [-9.49, 5.69, 8.7], [-5.69, 5.7, 8.7], [-7.59, 0.0, 10.92], [-7.59, 3.8, 10.39], [-9.49, 5.69, 12.6], [-5.69, 5.69, 12.6], [-7.59, -0.0, 14.5], [-7.59, 3.8, 14.5], [-9.49, 5.69, 16.39], [-5.69, 5.69, 16.39], [-7.59, -0.0, 18.29], [-7.59, 3.8, 18.29], [-9.46, 5.71, 20.39], [-5.69, 5.7, 20.31], [-7.68, 0.03, 22.46], [-7.65, 3.83, 21.86], [-9.09, 5.2, 25.43], [-5.68, 5.72, 23.89], [-7.11, 2.9, 25.1], [-11.39, 3.79, 7.21], [-9.49, -1.9, 8.7], [-5.69, -1.89, 8.7], [-11.39, 3.8, 10.92], [-11.39, 7.6, 10.39], [-9.49, -1.9, 12.6], [-9.49, 9.49, 12.6], [-11.39, 3.8, 14.5], [-11.39, 7.59, 14.5], [-9.49, -1.9, 16.39], [-9.49, 9.49, 16.39], [-11.39, 3.8, 18.29], [-11.39, 7.59, 18.29], [-9.49, -1.89, 20.3], [-5.78, -1.86, 20.39], [-11.37, 3.83, 23.91], [-11.41, 7.56, 21.86], [-9.48, -1.87, 23.89], [-6.7, -0.29, 25.57], [-10.44, 8.08, 25.08], [-15.18, 7.59, 7.21], [-1.9, 5.69, 8.7], [-9.48, 1.91, 8.7], [-0.0, 0.0, 10.92], [-11.39, 0.0, 10.39], [-1.9, 5.69, 12.6], [-9.49, 1.9, 12.6], [0.0, 0.0, 14.5], [-11.39, -0.0, 14.5], [-1.9, 5.69, 16.39], [-9.49, 1.9, 16.39], [0.0, 0.0, 18.29], [-11.39, -0.0, 18.29], [-1.92, 5.7, 20.38], [-9.48, 1.88, 20.39], [-15.07, 7.63, 22.4], [-11.36, 0.08, 21.85], [-2.28, 6.26, 25.43], [-9.99, 1.53, 25.43], [-12.31, -0.42, 25.08], [-3.79, 3.79, 7.21], [-5.7, 9.49, 8.7], [-13.28, 5.7, 8.7], [-3.8, 3.8, 10.92], [-3.8, 7.6, 10.39], [-5.69, 9.49, 12.6], [-13.29, 5.69, 12.6], [-3.8, 3.8, 14.5], [-3.8, 7.59, 14.5], [-5.69, 9.49, 16.39], [-13.29, 5.69, 16.39], [-3.8, 3.8, 18.29], [-3.8, 7.59, 18.29], [-5.71, 9.4, 20.4], [-13.29, 5.73, 20.38], [-3.81, 3.92, 22.42], [-3.72, 7.58, 21.87], [-7.26, 8.48, 25.56], [-12.74, 6.12, 25.44], [-4.24, 8.57, 25.09], [-7.59, 7.59, 7.21], [-5.7, 1.89, 8.7], [-1.89, 1.91, 8.7], [-7.59, 7.59, 10.92], [-3.8, 0.0, 10.39], [-5.69, 1.9, 12.6], [-1.9, 1.9, 12.6], [-7.59, 7.59, 14.5], [-3.8, -0.0, 14.5], [-5.69, 1.9, 16.39], [-1.9, 1.9, 16.39], [-7.59, 7.59, 18.29], [-3.8, -0.0, 18.29], [-5.66, 2.0, 20.38], [-1.81, 1.88, 20.39], [-7.58, 7.5, 22.42], [-3.79, 0.01, 21.66], [-4.08, 2.96, 25.56], [-0.84, 0.35, 25.56], [-3.77, 0.03, 25.01], [-9.46, 7.61, 37.28], [-12.31, 6.66, 37.59], [-12.31, 6.65, 34.42], [-9.46, 7.6, 34.37], [-9.48, 7.61, 31.39], [-12.32, 6.65, 31.31], [-12.38, 6.63, 28.24], [-9.55, 7.64, 28.32], [-7.57, 1.91, 37.28], [-10.41, 0.96, 37.59], [-10.41, 0.96, 34.42], [-7.56, 1.91, 34.37], [-7.56, 1.93, 31.39], [-10.4, 0.97, 31.31], [-10.35, 0.99, 28.24], [-7.53, 1.99, 28.32], [-5.67, 5.71, 37.28], [-8.51, 4.76, 37.59], [-8.51, 4.76, 34.42], [-5.67, 5.7, 34.37], [-5.67, 5.71, 31.37], [-8.52, 4.77, 31.31], [-8.54, 4.82, 28.23], [-5.67, 5.71, 28.24], [-3.77, 9.51, 37.28], [-6.62, 8.56, 37.59], [-6.62, 8.55, 34.42], [-3.77, 9.5, 34.37], [-3.78, 9.48, 31.39], [-6.63, 8.55, 31.35], [-6.68, 8.52, 28.33], [-3.81, 9.42, 28.31], [-3.77, 0.02, 37.28], [-6.62, -0.93, 37.59], [-6.62, -0.94, 34.42], [-3.77, 0.01, 34.37], [-3.77, 0.01, 31.39], [-6.62, -0.92, 31.35], [-6.66, -0.88, 28.33], [-3.77, 0.01, 28.26], [-1.87, 3.81, 37.28], [-4.72, 2.86, 37.59], [-4.72, 2.86, 34.42], [-1.87, 3.81, 34.37], [-1.85, 3.8, 31.39], [-4.7, 2.87, 31.35], [-4.67, 2.9, 28.33], [-1.79, 3.77, 28.32], [-11.36, 3.81, 37.28], [-2.82, 6.66, 37.59], [-2.82, 6.65, 34.42], [-11.36, 3.81, 34.37], [-11.36, 3.81, 31.4], [-2.82, 6.64, 31.31], [-2.8, 6.59, 28.24], [-11.37, 3.81, 28.35], [-9.46, -1.88, 37.28], [-0.92, 0.96, 37.59], [-0.92, 0.96, 34.42], [-9.46, -1.89, 34.37], [-9.46, -1.89, 31.37], [-0.92, 0.95, 31.35], [-0.89, 0.91, 28.34], [-9.47, -1.88, 28.24]], "relaxed_positions_A": [[-7.59, -0.0, 7.21], [-9.49, 5.69, 8.7], [-5.69, 5.7, 8.7], [-7.59, 0.0, 10.92], [-7.59, 3.8, 10.39], [-9.49, 5.69, 12.6], [-5.69, 5.69, 12.6], [-7.59, 0.0, 14.5], [-7.59, 3.8, 14.5], [-9.49, 5.69, 16.39], [-5.69, 5.69, 16.39], [-7.59, 0.0, 18.29], [-7.59, 3.8, 18.29], [-9.54, 5.82, 20.21], [-5.69, 5.69, 20.17], [-7.69, 0.07, 22.39], [-7.62, 3.86, 21.89], [-9.21, 5.3, 25.31], [-5.68, 5.72, 23.88], [-6.89, 3.12, 25.04], [-11.39, 3.79, 7.21], [-9.49, -1.9, 8.7], [-5.69, -1.89, 8.7], [-11.39, 3.8, 10.92], [-11.39, 7.6, 10.39], [-9.49, -1.9, 12.6], [-9.49, 9.49, 12.6], [-11.39, 3.8, 14.5], [-11.39, 7.59, 14.5], [-9.49, -1.9, 16.39], [-9.49, 9.49, 16.39], [-11.39, 3.8, 18.29], [-11.39, 7.59, 18.29], [-9.49, -1.89, 20.17], [-5.78, -1.85, 20.3], [-11.37, 3.81, 23.75], [-11.44, 7.58, 21.9], [-9.47, -1.88, 23.88], [-6.69, -0.06, 25.52], [-10.66, 8.3, 25.04], [-15.18, 7.59, 7.21], [-1.9, 5.69, 8.7], [-9.48, 1.91, 8.7], [-0.0, 0.0, 10.92], [-11.39, 0.0, 10.39], [-1.9, 5.69, 12.6], [-9.49, 1.9, 12.6], [0.0, 0.0, 14.5], [-11.39, 0.0, 14.5], [-1.9, 5.69, 16.39], [-9.49, 1.9, 16.39], [0.0, 0.0, 18.29], [-11.39, 0.0, 18.29], [-1.85, 5.58, 20.2], [-9.37, 1.95, 20.22], [-15.04, 7.54, 22.37], [-11.34, 0.03, 21.87], [-2.14, 6.14, 25.31], [-9.89, 1.66, 25.33], [-12.06, -0.65, 25.05], [-3.79, 3.79, 7.21], [-5.7, 9.49, 8.7], [-13.28, 5.7, 8.7], [-3.8, 3.8, 10.92], [-3.8, 7.6, 10.39], [-5.69, 9.49, 12.6], [-13.29, 5.69, 12.6], [-3.8, 3.8, 14.5], [-3.8, 7.59, 14.5], [-5.69, 9.49, 16.39], [-13.29, 5.69, 16.39], [-3.8, 3.8, 18.29], [-3.8, 7.59, 18.29], [-5.74, 9.41, 20.31], [-13.41, 5.65, 20.19], [-3.76, 3.93, 22.37], [-3.77, 7.55, 21.89], [-7.49, 8.49, 25.52], [-12.84, 5.98, 25.3], [-4.45, 8.31, 25.05], [-7.59, 7.59, 7.21], [-5.7, 1.89, 8.7], [-1.89, 1.91, 8.7], [-7.59, 7.59, 10.92], [-3.8, 0.0, 10.39], [-5.69, 1.9, 12.6], [-1.9, 1.9, 12.6], [-7.59, 7.59, 14.5], [-3.8, 0.0, 14.5], [-5.69, 1.9, 16.39], [-1.9, 1.9, 16.39], [-7.59, 7.59, 18.29], [-3.8, 0.0, 18.29], [-5.65, 1.99, 20.3], [-1.81, 1.85, 20.32], [-7.66, 7.48, 22.39], [-3.8, -0.0, 21.63], [-3.86, 2.95, 25.52], [-0.84, 0.11, 25.52], [-3.76, 0.03, 24.89], [-9.47, 7.61, 37.24], [-12.31, 6.66, 37.55], [-12.31, 6.66, 34.38], [-9.46, 7.61, 34.33], [-9.46, 7.6, 31.4], [-12.3, 6.66, 31.17], [-12.24, 6.7, 27.96], [-9.37, 7.53, 28.41], [-7.57, 1.92, 37.24], [-10.41, 0.97, 37.55], [-10.41, 0.97, 34.38], [-7.57, 1.91, 34.33], [-7.58, 1.91, 31.4], [-10.43, 0.96, 31.18], [-10.48, 0.93, 27.98], [-7.65, 1.82, 28.41], [-5.67, 5.71, 37.24], [-8.52, 4.77, 37.55], [-8.52, 4.76, 34.38], [-5.67, 5.71, 34.33], [-5.67, 5.71, 31.34], [-8.51, 4.75, 31.17], [-8.48, 4.69, 27.96], [-5.67, 5.71, 28.24], [-3.77, 9.51, 37.24], [-6.62, 8.56, 37.55], [-6.62, 8.56, 34.38], [-3.77, 9.51, 34.33], [-3.76, 9.51, 31.39], [-6.61, 8.56, 31.23], [-6.52, 8.55, 28.14], [-3.69, 9.61, 28.41], [-3.77, 0.02, 37.24], [-6.62, -0.93, 37.55], [-6.62, -0.93, 34.38], [-3.77, 0.02, 34.33], [-3.77, 0.02, 31.38], [-6.61, -0.94, 31.23], [-6.63, -1.03, 28.14], [-3.77, 0.02, 28.24], [-1.87, 3.82, 37.24], [-4.72, 2.87, 37.55], [-4.72, 2.86, 34.38], [-1.87, 3.81, 34.33], [-1.88, 3.82, 31.39], [-4.73, 2.86, 31.23], [-4.81, 2.87, 28.14], [-1.97, 3.89, 28.41], [-11.36, 3.82, 37.24], [-2.82, 6.66, 37.55], [-2.82, 6.66, 34.38], [-11.36, 3.81, 34.33], [-11.36, 3.81, 31.38], [-2.82, 6.67, 31.18], [-2.86, 6.73, 27.97], [-11.36, 3.82, 28.32], [-9.47, -1.88, 37.24], [-0.92, 0.97, 37.55], [-0.92, 0.97, 34.38], [-9.46, -1.88, 34.33], [-9.47, -1.88, 31.34], [-0.93, 0.97, 31.24], [-0.91, 1.06, 28.15], [-9.46, -1.88, 28.24]], "largest_force_eV_per_A": 0.022}, "notes_on_the_results": {"warnings": ["TlCl's bare levels, and so the dipole, are those of its partly filled plane, and may be far from a real surface's. So may the line-up, where the crystals hardly bond.", "The joined cell has rearranged, moving an atom of Cl in TlCl by 2.6 Å, and another search could end elsewhere.", "The comparison with measurements had no search of the whole zone, and took every spin–orbit shift from r²SCAN, so it doesn't test how the edges of TlCl are found here."], "why_null": "Values of electron_barrier_eV, hole_barrier_eV and interface_dipole_eV that aren't known to be sound are left out."}, "run_times": ["structure search with the learned potential PET-MAD and D3 (164 atoms): 219 s on 16 vCPUs (Intel Xeon).", "r²SCAN+rVV10 potentials and edges of a bulk crystal in our DFT code (2 atoms): 4 s on 16 vCPUs (AMD EPYC).", "HSE06 band edges of a bulk crystal in our DFT code (2 atoms): 4 s on 16 vCPUs (AMD EPYC).", "r²SCAN+rVV10 relaxation of a slab in our DFT code, 3 runs (64 to 164 atoms): 82 to 869 s each on 16 vCPUs (AMD EPYC, Intel Xeon).", "r²SCAN+rVV10 single point of a slab in our DFT code (164 atoms): 484 s on 60 vCPUs (Intel Xeon).", "r²SCAN+rVV10 single point of a slab in our DFT code, 2 runs (64 to 100 atoms): 174 to 206 s each on 16 vCPUs (Intel Xeon).", "HSE06 band edges of TlCl, at listed points and over the zone, in our DFT code (2 atoms): 6 s on 16 vCPUs (AMD EPYC).", "HSE06 band edges of TlCl over the zone, without and with spin–orbit coupling, each started from r²SCAN, in our DFT code (2 atoms): 19 s on 16 vCPUs (Intel Xeon)."]}